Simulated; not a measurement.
{"formula": "ZnPtCl6", "space_group": "C2", "property": "effective masses", "method": {"name": "r²SCAN+rVV10 without spin–orbit coupling or phonons, as the bare bands' conductivity masses, averaged over each edge's carriers at 300 K", "program": "The DFT code and BoltzTraP2 26.3.1", "known_error": "We have no test on the edges of a gap that may lie between d levels, whose masses depend strongly on the functional."}, "notes": ["The layers lie in the ab plane.", "A carrier's mass is the harmonic mean over directions.", "The distance to the next band is the least at one k-point, among the states within 0.1 eV of the edge.", "Spin–orbit coupling on its heavy atoms can change the masses markedly.", "Coordinates of k are in the reciprocal axes of the conventional cell.", "The remaining notes are on the crystal's structure and ground state.", "In our tests on compounds of Rh, Ir, Pd, Pt or Au with oxygen or a halogen, the gap in r²SCAN+rVV10 was typically 30 to 50% narrower than HSE06's, which may itself be too wide."], "structure": {"cell": {"a": 6.09, "b": 10.492, "c": 6.062, "beta": 108.92}, "sites": [["Zn", "2a", 0, 0, 0], ["Pt", "2a", 0, 0.3338, 0], ["Cl", "4c", 0.2228, 0.1744, 0.2363], ["Cl", "4c", 0.2392, 0.3385, 0.7685], ["Cl", "4c", 0.2385, 0.4885, 0.2349]], "relaxed_in": "r²SCAN+rVV10", "starting_structure": "a guess, made by putting other elements into another crystal's structure, and relaxing or resizing it with learned potentials"}, "values": {"electron_mass_mₑ": 2.6, "electron_masses_by_direction_mₑ": {"at 7° from [101]": 1.2, "along b": 4.4, "at 7° from [10−1]": 16}, "electron_mass_within_layers_mₑ": 4.2, "electron_density_of_states_mass_mₑ": 4.9, "effective_density_of_conduction_states_at_300_K_per_cm3": 2.7e+20, "conduction_bottom_at": "zone-boundary point k = (0, 1, 0.5)", "distance_to_the_next_conduction_band_eV": 0.13, "hole_mass_mₑ": 2.0, "hole_masses_by_direction_mₑ": {"at 15° from [101]": 1.1, "at 15° from [10−1]": 1.9, "along b": 20}, "hole_mass_within_layers_mₑ": 2.5, "hole_density_of_states_mass_mₑ": 5.0, "effective_density_of_valence_states_at_300_K_per_cm3": 2.8e+20, "valence_top_at": "zone-boundary point k = (0.5, 0.5, −0.5)", "distance_to_the_next_valence_band_eV": 0.17}, "ground_state": {"method": "r²SCAN+rVV10", "program": "dft", "energy_above_hull_meV_per_atom": 0, "magnetic_order": "none"}, "run_times": {"this_property": ["r²SCAN+rVV10 single point with band energies, 5 runs (8 atoms, 60 k-points): from 8 s (bands at 94 k-points) to 18 s (bands at 307 k-points) on 16 vCPUs (AMD EPYC), summing to 65 s.", "BoltzTraP2, band interpolation and Boltzmann transport (8 atoms, 5 bands, 624 irreducible k-points): 8 s on 4 vCPUs (Intel Xeon).", "Together these used 18 vCPU-minutes."]}}